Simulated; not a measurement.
{"reaction": "Co(CH2CHCH2)(CO)3 + Zn(C2H5)2 → Co(C2H5)(CO)3 + Zn(CH2CHCH2)(C2H5)", "what": "Exchange of ligands in the gas: CH2CHCH2 on Co changes places with C2H5 on the Zn of Zn(C2H5)2.", "abbreviations": {"CH2CHCH2": "allyl"}, "about": "One reaction of two uncharged molecules in the gas. The first is a precursor for atomic layer or chemical vapour deposition, a fragment of one or the product of its earlier exchanges, and the other a co-reactant, etchant, by-product or radical that it may meet. Such reactions run where doses overlap, and are only analogues of those on a surface. The reaction was listed by rule, so the same pair may react faster in another way, and its molecules may never have been made. Each is taken as a monomer, though some, such as BH3 and many of Al's, dimerise. Formulas show which atoms are joined, and no multiple bonds.", "method": {"program": "PySCF 2.15.1, in Gaussian basis sets with density fitting. Elements beyond Kr have scalar-relativistic core potentials, and lighter ones no relativity.", "search": "The learned potential OrbMol-v2 searched each molecule's shapes, conformers and spins. It sought the path from random guesses with the bonds half made, and by drawing the free molecules together, and followed each saddle down on both sides. Isomers of one complex are taken to interconvert freely.", "structures": "The lowest few forms of each molecule and the lowest path's saddles were relaxed in ωB97X-D3(BJ), in def2-TZVP with def2-SVP on C and H. So were that path's intermediates, and the reactants' complex and the deepest one where the potential binds them by over 34 kJ/mol, in one whole spin. That functional also gave the harmonic vibrations (by finite differences), the dipoles, the Mayer bond orders and the Hirshfeld charges, whose free atoms are spherical, spin-restricted Hartree–Fock ones. A structure that is marked as repeated is ωB97X-V's instead, as are its vibrations.", "energies": "Single points on those structures in def2-TZVPD, with no counterpoise correction. ωB97M-V is the main method, and each molecule has the spin that is lowest in it. Open shells are unrestricted, and so is a singlet saddle, pair's complex or molecule with a partly filled d shell, where ωB97X-D3(BJ) finds that lower. Those states were tested for stability only in that functional, from which the others start. The d⁰ molecules of Cr, Ru and Os were tested too, unless a doubt says otherwise, but are taken as open shells only where all four functionals prefer that by 8 kJ/mol or more, since exact exchange favours it. Other singlet molecules are restricted and untested. r²SCAN has no exact exchange, and usually puts barriers too low. Spin–orbit coupling is left out, but for the levels of free O, OH and halogen atoms, which are from separate first-order PBE0 runs in our DFT code.", "CCSD(T)": "On restricted Hartree–Fock orbitals with a frozen core, in def2-TZVPP, plus MP2's change on going to def2-QZVPP. It isn't extrapolated to a complete basis. Transition metals' outer s and p shells, and the d shells of Ga to Br and In to I, are correlated in these valence bases with no counterpoise correction, which overbinds their saddles and complexes (by up to 26 kJ/mol, or 39%, in a few tests in MP2).", "thermal_terms": "Ideal gases at 1 bar, of rigid rotors with unscaled harmonic vibrations, each in one conformer. The entropy of modes under about 100 cm⁻¹ is damped by Grimme's formula. All the methods share these terms.", "rates": "Transition-state theory from the free reactants over each saddle, with Eckart's tunnelling. That is in series with their meeting, as hard spheres 5 Å across, and with the products' parting, by detailed balance with such a meeting (or for a single product, with its falling apart at kT/h). They're forward rates, in the limit of high pressure, with any complex in a steady state. An error of 10 kJ/mol changes one eightfold at 300 °C. The shared entropies' error can be tenfold too, and isn't in the spread."}, "known_errors": ["Against measurements on small molecules, ωB97M-V missed three of our five marks. Its reaction enthalpies are off by 7 kJ/mol on average (8%) in 27 cases with no transition metal, which passed, and by 20 (24%) in 14 with one, which missed. Its 16 rates of abstraction are off threefold on average, which passed. Its 12 other rates are off twentyfold, and their changes between like cases by 106%, which missed. The worst are its only two of transition metals: Ti(NMe2)4 with NH3 is ten million times too slow, for no known reason, and Fe(CO)4 with H2, which changes spin, 20,000 times too fast. Its 20 activation energies are off by 7 kJ/mol (42%), which missed. In that order CCSD(T), which lacks that Ti case, is off by 6%, 16%, elevenfold, eightfold and 21%. Four more cases have no calculated rate. Nearly all the rates are of silanes and germanes, and none is of Mo, W, Ru, Rh or Ir, nor of an exchange between centres, a silylation, an addition to an oxo or a transfer of O.", "DFT refines only the potential's lowest saddle for a stage, unless that fails. "], "molecules": {"Co(CH2CHCH2)(CO)3": {"spin": "singlet", "reacting_bonds": ["Co–C 1.99 Å, order 0.48; summed over that group's 3 donor atoms, 1.93"], "charges_e": ["Co -0.02"], "dipole_D": 1.75, "symmetry_number": 1}, "Zn(C2H5)2": {"spin": "singlet", "reacting_bonds": ["Zn–C 1.96 Å, order 0.97"], "charges_e": ["Zn +0.48"], "dipole_D": 0.13, "symmetry_number": 2}, "Co(C2H5)(CO)3": {"spin": "singlet", "reacting_bonds": ["Co–C 1.95 Å, order 0.90"], "charges_e": ["Co -0.03"], "dipole_D": 2.38, "symmetry_number": 1}, "Zn(CH2CHCH2)(C2H5)": {"spin": "singlet", "reacting_bonds": ["Zn–C 1.96 Å, order 0.91; summed over that group's 3 donor atoms, 1.02"], "charges_e": ["Zn +0.49"], "dipole_D": 0.84, "symmetry_number": 1}}, "reaction_enthalpy_at_298_K_kJ_mol": {"ωB97M-V": 80.5, "PW6B95-D3(BJ)": 77.3, "PBE0-D3(BJ)": 78.1, "r²SCAN-D4": 82.6, "CCSD(T)": 84.1, "range": "6.8 kJ/mol, 8% of their mean size", "signs": "agree"}, "of_which_zero_point_kJ_mol": -3.6, "reaction_entropy_at_298_K_J_mol_K": 14.9, "ωB97M-V_reaction_free_energy_at_1_bar_kJ_mol": {"100 °C": 75.0, "200 °C": 73.6, "300 °C": 72.2, "400 °C": 70.8}, "doubts": ["Some of these results are doubtful; see the notes after them."], "notes_on_the_results": {"doubts": ["CCSD(T) is unsure for Co(CH2CHCH2)(CO)3, whose T1 diagnostic is 0.052.", "CCSD(T) is unsure for Co(C2H5)(CO)3, whose T1 diagnostic is 0.053."]}, "run_times": ["search over shapes, conformers and spins, with the learned potential OrbMol-v2, 4 runs (14 to 16 atoms): 30 to 80 s each on 4 vCPUs (AMD EPYC, Intel Xeon).", "ωB97X-D3(BJ) relaxations and vibrations, and single points in four functionals, in PySCF, 4 runs (14 to 16 atoms): 303 to 2,497 s each on 8 vCPUs (AMD EPYC).", "search for a reaction's path, with the learned potential OrbMol-v2, 2 runs (30 atoms): 1,604 to 7,014 s each on 16 vCPUs (AMD EPYC).", "ωB97X-D3(BJ) saddle search and vibrations, and single points in four functionals, in PySCF, 2 runs (30 atoms): 18,861 to 28,996 s each on 16 vCPUs (AMD EPYC).", "ωB97X-D3(BJ) relaxation of a complex, its vibrations, and single points in four functionals, in PySCF, 2 runs (30 atoms): 6,525 to 7,061 s each on 16 vCPUs (AMD EPYC).", "ωB97X-V relaxation of a complex, its vibrations, and single points in four functionals, in PySCF (30 atoms): 8,471 s on 32 vCPUs (AMD EPYC).", "CCSD(T) in a triple-zeta basis, and MP2 in that and a quadruple-zeta one, in PySCF, 2 runs (14 to 15 atoms): 3,929 to 4,518 s each on 32 vCPUs (AMD EPYC).", "CCSD(T) in a triple-zeta basis, and MP2 in that and a quadruple-zeta one, in PySCF, 2 runs (15 to 16 atoms): 1,568 to 1,800 s each on 16 vCPUs (AMD EPYC)."]}